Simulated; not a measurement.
{"formula": "Nb(AsF6)F4", "space_group": "P-1", "property": "infrared spectrum", "method": {"name": "r²SCAN+rVV10, from the harmonic vibrations at Γ and the Born charges, with the response to a field in r²SCAN", "program": "dft", "known_error": "In our tests of r²SCAN on 200 measured infrared and Raman lines of 41 crystals, half of the frequencies were within 1.6% and nine in ten within 7%, soft ones worst, but no intensity was compared with a measurement."}, "notes": ["By symmetry, the optical modes are 36Ag, seen in Raman spectra alone; and 33Au, seen in infrared spectra alone.", "Only a few kinds of bond are examined in naming a mode's motion, so it may also stretch others.", "The lines are at their harmonic, transverse frequencies. Stability away from Γ wasn't calculated. Intensities are areas, averaged over directions and for a mole of the formula as it's written. A relative one has the largest as 100, and is null where symmetry forbids the line. Only the main shares of the kinetic energy are given.", "The remaining notes are on the crystal's structure and ground state.", "The gap of a halide in r²SCAN+rVV10 is typically 25 to 35% too narrow, by our tests."], "caution": "Some of these results are doubtful; see the notes after them.", "values": {"infrared_active_lines": 33, "strongest_line_cm-1": 732, "its_intensity_km_per_mol": 320, "total_intensity_km_per_mol": 2868, "highest_polar_longitudinal_frequency_cm-1": 799, "lines": [{"frequency_cm-1": 41, "symmetry": "Ag", "relative_intensity": null, "raman_active": true, "kinetic_energy": "F 63%, Nb 20%, As 17%"}, {"frequency_cm-1": 45, "symmetry": "Ag", "relative_intensity": null, "raman_active": true, "kinetic_energy": "F 51%, Nb 27%, As 22%"}, {"frequency_cm-1": 51, "symmetry": "Ag", "relative_intensity": null, "raman_active": true, "kinetic_energy": "F 77%, Nb 15%"}, {"frequency_cm-1": 59, "symmetry": "Au", "relative_intensity": 0, "raman_active": false, "kinetic_energy": "F 75%, Nb 15%"}, {"frequency_cm-1": 60, "symmetry": "Ag", "relative_intensity": null, "raman_active": true, "kinetic_energy": "F 81%, As 16%"}, {"frequency_cm-1": 65, "symmetry": "Au", "relative_intensity": 0, "raman_active": false, "kinetic_energy": "F 99%"}, {"frequency_cm-1": 70, "symmetry": "Ag", "relative_intensity": null, "raman_active": true, "kinetic_energy": "F 54%, Nb 44%"}, {"frequency_cm-1": 89, "symmetry": "Ag", "relative_intensity": null, "raman_active": true, "kinetic_energy": "F 76%"}, {"frequency_cm-1": 93, "symmetry": "Ag", "relative_intensity": null, "raman_active": true, "kinetic_energy": "F 82%"}, {"frequency_cm-1": 101, "symmetry": "Au", "relative_intensity": 1, "raman_active": false, "kinetic_energy": "F 79%"}, {"frequency_cm-1": 104, "symmetry": "Au", "relative_intensity": 1, "raman_active": false, "kinetic_energy": "F 82%"}, {"frequency_cm-1": 118, "symmetry": "Au", "relative_intensity": 7, "raman_active": false, "kinetic_energy": "F 92%"}, {"frequency_cm-1": 129, "symmetry": "Ag", "relative_intensity": null, "raman_active": true, "kinetic_energy": "F 88%"}, {"frequency_cm-1": 141, "symmetry": "Ag", "relative_intensity": null, "raman_active": true, "kinetic_energy": "F 91%"}, {"frequency_cm-1": 143, "symmetry": "Au", "relative_intensity": 14, "raman_active": false, "kinetic_energy": "F 86%"}, {"frequency_cm-1": 152, "symmetry": "Au", "relative_intensity": 62, "raman_active": false, "kinetic_energy": "F 73%, Nb 26%"}, {"frequency_cm-1": 159, "symmetry": "Ag", "relative_intensity": null, "raman_active": true, "kinetic_energy": "F 66%, Nb 22%"}, {"frequency_cm-1": 160, "symmetry": "Ag", "relative_intensity": null, "raman_active": true, "kinetic_energy": "F 74%, Nb 23%"}, {"frequency_cm-1": 164, "symmetry": "Au", "relative_intensity": 12, "raman_active": false, "kinetic_energy": "F 66%, Nb 24%"}, {"frequency_cm-1": 172, "symmetry": "Au", "relative_intensity": 9, "raman_active": false, "kinetic_energy": "F 75%, Nb 21%"}, {"frequency_cm-1": 173, "symmetry": "Ag", "relative_intensity": null, "raman_active": true, "kinetic_energy": "F 89%"}, {"frequency_cm-1": 178, "symmetry": "Ag", "relative_intensity": null, "raman_active": true, "kinetic_energy": "F 80%"}, {"frequency_cm-1": 185, "symmetry": "Au", "relative_intensity": 17, "raman_active": false, "kinetic_energy": "F 85%"}, {"frequency_cm-1": 206, "symmetry": "Ag", "relative_intensity": null, "raman_active": true, "kinetic_energy": "F 90%"}, {"frequency_cm-1": 208, "symmetry": "Au", "relative_intensity": 4, "raman_active": false, "kinetic_energy": "F 95%"}, {"frequency_cm-1": 215, "symmetry": "Ag", "relative_intensity": null, "raman_active": true, "kinetic_energy": "F 88%"}, {"frequency_cm-1": 217, "symmetry": "Au", "relative_intensity": 7, "raman_active": false, "kinetic_energy": "F 96%"}, {"frequency_cm-1": 221, "symmetry": "Au", "relative_intensity": 23, "raman_active": false, "kinetic_energy": "F 90%"}, {"frequency_cm-1": 226, "symmetry": "Ag", "relative_intensity": null, "raman_active": true, "kinetic_energy": "F 98%"}, {"frequency_cm-1": 227, "symmetry": "Ag", "relative_intensity": null, "raman_active": true, "kinetic_energy": "F 97%"}, {"frequency_cm-1": 232, "symmetry": "Au", "relative_intensity": 16, "raman_active": false, "kinetic_energy": "F 90%"}, {"frequency_cm-1": 240, "symmetry": "Ag", "relative_intensity": null, "raman_active": true, "kinetic_energy": "F 99%"}, {"frequency_cm-1": 245, "symmetry": "Au", "relative_intensity": 3, "raman_active": false, "kinetic_energy": "F 99%"}, {"frequency_cm-1": 253, "symmetry": "Ag", "relative_intensity": null, "raman_active": true, "kinetic_energy": "F 98%"}, {"frequency_cm-1": 256, "symmetry": "Au", "relative_intensity": 2, "raman_active": false, "kinetic_energy": "F 97%"}, {"frequency_cm-1": 291, "symmetry": "Ag", "relative_intensity": null, "raman_active": true, "kinetic_energy": "F 100%"}, {"frequency_cm-1": 293, "symmetry": "Au", "relative_intensity": 4, "raman_active": false, "kinetic_energy": "F 100%"}, {"frequency_cm-1": 344, "symmetry": "Ag", "relative_intensity": null, "raman_active": true, "kinetic_energy": "F 93%"}, {"frequency_cm-1": 345, "symmetry": "Au", "relative_intensity": 6, "raman_active": false, "kinetic_energy": "F 96%"}, {"frequency_cm-1": 353, "symmetry": "Ag", "relative_intensity": null, "raman_active": true, "kinetic_energy": "F 67%, As 31%"}, {"frequency_cm-1": 358, "symmetry": "Au", "relative_intensity": 7, "raman_active": false, "kinetic_energy": "F 90%"}, {"frequency_cm-1": 360, "symmetry": "Au", "relative_intensity": 49, "raman_active": false, "kinetic_energy": "F 67%, As 31%"}, {"frequency_cm-1": 362, "symmetry": "Ag", "relative_intensity": null, "raman_active": true, "kinetic_energy": "F 90%"}, {"frequency_cm-1": 367, "symmetry": "Au", "relative_intensity": 38, "raman_active": false, "kinetic_energy": "F 65%, As 34%"}, {"frequency_cm-1": 375, "symmetry": "Ag", "relative_intensity": null, "raman_active": true, "kinetic_energy": "F 68%, As 31%"}, {"frequency_cm-1": 386, "symmetry": "Ag", "relative_intensity": null, "raman_active": true, "kinetic_energy": "F 99%"}, {"frequency_cm-1": 393, "symmetry": "Au", "relative_intensity": 1, "raman_active": false, "kinetic_energy": "F 97%"}, {"frequency_cm-1": 408, "symmetry": "Au", "relative_intensity": 23, "raman_active": false, "kinetic_energy": "F 84%"}, {"frequency_cm-1": 427, "symmetry": "Ag", "relative_intensity": null, "raman_active": true, "kinetic_energy": "F 85%"}, {"frequency_cm-1": 473, "symmetry": "Au", "relative_intensity": 40, "raman_active": false, "kinetic_energy": "F 100%", "motion": "stretches As–F"}, {"frequency_cm-1": 473, "symmetry": "Ag", "relative_intensity": null, "raman_active": true, "kinetic_energy": "F 100%", "motion": "stretches As–F"}, {"frequency_cm-1": 524, "symmetry": "Ag", "relative_intensity": null, "raman_active": true, "kinetic_energy": "F 99%", "motion": "stretches As–F"}, {"frequency_cm-1": 532, "symmetry": "Au", "relative_intensity": 44, "raman_active": false, "kinetic_energy": "F 98%", "motion": "stretches As–F"}, {"frequency_cm-1": 660, "symmetry": "Ag", "relative_intensity": null, "raman_active": true, "kinetic_energy": "F 93%", "motion": "stretches As–F"}, {"frequency_cm-1": 664, "symmetry": "Au", "relative_intensity": 42, "raman_active": false, "kinetic_energy": "F 94%", "motion": "stretches As–F"}, {"frequency_cm-1": 698, "symmetry": "Ag", "relative_intensity": null, "raman_active": true, "kinetic_energy": "F 89%"}, {"frequency_cm-1": 704, "symmetry": "Au", "relative_intensity": 65, "raman_active": false, "kinetic_energy": "F 89%"}, {"frequency_cm-1": 708, "symmetry": "Au", "relative_intensity": 90, "raman_active": false, "kinetic_energy": "F 85%", "motion": "stretches As–F"}, {"frequency_cm-1": 711, "symmetry": "Ag", "relative_intensity": null, "raman_active": true, "kinetic_energy": "F 87%", "motion": "stretches As–F"}, {"frequency_cm-1": 723, "symmetry": "Ag", "relative_intensity": null, "raman_active": true, "kinetic_energy": "F 74%, Nb 18%"}, {"frequency_cm-1": 724, "symmetry": "Au", "relative_intensity": 87, "raman_active": false, "kinetic_energy": "F 77%, Nb 22%"}, {"frequency_cm-1": 732, "symmetry": "Au", "relative_intensity": 100, "raman_active": false, "kinetic_energy": "F 81%, Nb 17%"}, {"frequency_cm-1": 732, "symmetry": "Ag", "relative_intensity": null, "raman_active": true, "kinetic_energy": "F 83%"}, {"frequency_cm-1": 738, "symmetry": "Ag", "relative_intensity": null, "raman_active": true, "kinetic_energy": "F 82%", "motion": "stretches As–F"}, {"frequency_cm-1": 739, "symmetry": "Au", "relative_intensity": 44, "raman_active": false, "kinetic_energy": "F 82%", "motion": "stretches As–F"}, {"frequency_cm-1": 754, "symmetry": "Au", "relative_intensity": 62, "raman_active": false, "kinetic_energy": "F 71%, As 29%", "motion": "stretches As–F"}, {"frequency_cm-1": 763, "symmetry": "Ag", "relative_intensity": null, "raman_active": true, "kinetic_energy": "F 79%", "motion": "stretches As–F"}, {"frequency_cm-1": 766, "symmetry": "Au", "relative_intensity": 14, "raman_active": false, "kinetic_energy": "F 84%"}, {"frequency_cm-1": 789, "symmetry": "Ag", "relative_intensity": null, "raman_active": true, "kinetic_energy": "F 71%", "motion": "stretches As–F"}]}, "structure": {"cell": {"a": 5.574, "b": 6.812, "c": 9.284, "alpha": 87.6, "beta": 73.17, "gamma": 78.76}, "sites": [["Nb", "2i", 0.1662, 0.3666, 0.2299], ["As", "2i", 0.4613, 0.2559, 0.6932], ["F", "2i", 0.0032, 0.2207, 0.1438], ["F", "2i", 0.0928, 0.2772, 0.4245], ["F", "2i", 0.1572, 0.5947, 0.1172], ["F", "2i", 0.2152, 0.4603, 0.66], ["F", "2i", 0.254, 0.0969, 0.7242], ["F", "2i", 0.2892, 0.9127, 0.2762], ["F", "2i", 0.3395, 0.5517, 0.3424], ["F", "2i", 0.3591, 0.3395, 0.8769], ["F", "2i", 0.4381, 0.7848, 0.4959], ["F", "2i", 0.494, 0.2409, 0.1458]], "relaxed_in": "r²SCAN+rVV10", "starting_structure": "a guess, made by putting other elements into another crystal's structure, and relaxing or resizing it with learned potentials"}, "ground_state": {"method": "r²SCAN+rVV10", "program": "dft", "energy_above_hull_meV_per_atom": 0, "magnetic_order": "none"}, "notes_on_the_results": {"notes": ["The second strongest line, at 708 cm⁻¹, is 90% as strong as the strongest, so a small error could make them change places.", "The Born charges, as means over directions and each element's atoms, are 4.60 for Nb, 4.02 for As and −0.86 for F. A line's dipole needn't follow from the mean Born charges, since their principal values run from −2.22 to −0.42 for F."]}, "run_times": {"this_property": ["r²SCAN+rVV10 finite-difference Γ-point phonons with their ground state (24 atoms, 32 k-points): 4.2 min on 16 vCPUs (AMD EPYC).", "r²SCAN DFPT permittivity and Born charges with their ground state (24 atoms, 32 k-points, further k-points of its own for the field's response): 53 s on 16 vCPUs (Intel Xeon).", "Together these used 82 vCPU-minutes."]}}